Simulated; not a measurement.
{"property": "binding of a point defect to a dislocation", "host": "W", "host_structure": "bcc", "dislocation": "1/2⟨111⟩ 71° mixed dislocation", "burgers_vector": "1/2⟨111⟩, 2.73 Å long", "line": "⟨111⟩", "glide_plane": "{110}", "defect": "Nb in place of W", "series": ["Substitutes for W, and its vacancy, at the 1/2⟨111⟩ 71° mixed dislocation in W, by defect", "Nb in place of W at the dislocations of W, by dislocation", "Substitutional Nb at the 1/2⟨111⟩ 71° mixed dislocation in bcc elements, by host"], "definition": "The defect's energy in the perfect crystal less that at its best place found at the core, each over the same cell without it, so that a positive value means attraction. The defect is defined by the atoms added and removed, and may take any shape.", "cell": "A periodic cell of 609 atoms, 8.2 Å long along the line, has two straight dislocations of opposite sign. Each lies 22 Å from the nearest other, and the cell was strained to cancel its mean normal stresses across the line, which leaves shear stresses of up to 0.9 GPa. One dislocation takes the defect.", "method": "Plane-wave PAW DFT in our DFT code, at 0 K, with no vibrations or spin–orbit coupling. Every run has a cutoff of 330 eV (the middle of its fade, and below the program's default for many elements), with our DFT code's larger frozen core for W, and Gaussian smearing of 0.25 eV. PBEsol relaxed the structures, at its own lattice. The values in r²SCAN and RPBE are single points on those, scaled to each one's own volume. Each supercell's energy follows our DFT code's search for lower electronic states, magnetic ones included. The reference is a perfect supercell of 216 atoms with the same length along the line. Forces are under 0.02 eV/Å, with the atoms over 11 Å across the line from the defect held, on a 1×1×2 k-mesh that is shifted by a quarter step. Half-shifted meshes of 2×2×8 and 3×3×8 in the two cells, run from the same moments with no new search, change PBEsol's binding by +0.03 eV, which is added to each method's value. They also decide between places within 0.08 eV.", "search": "At the core the learned potential PET-MAD made 31 relaxations, from unlike sites and from random leaps. DFT relaxed 5 structures: the lowest of those and some sites picked for their strain or bonding. The perfect crystal was searched likewise, with 1 in DFT.", "known_errors": "This kind of calculation narrowly missed its check against measurements. r²SCAN gave 9 of 13 bindings within a factor of 1.5 (median error 18%), while H in Al, N in Fe, O in Ta and Ag in Al were 36 to 70% too weak. Differences between like cases had 13 of 16 signs right, but a median error of 53%, where 50% was allowed. That covers only the hosts Al, Fe, Ni, Cu, Ag, Ta and W. In a test with embedded-atom potentials, this cell bound a vacancy 9% more strongly in W and 9% more strongly in Fe than a cell over twice as wide. In 5 DFT repeats, a line at least half as long again changed the binding by 0.015 eV (3%) on average. In 11 random cases, a search twice as wide and from another seed changed none by over 0.03 eV (3%). On nine bindings in Al, Cu, Mo and W, eight of them in smaller cells, r²SCAN in VASP differed by 0.012 eV (2%) on average, and by at most 0.035 eV (9%). On 27 in Al, Nb and Ta it differed by 0.029 eV (4%) on average, and most for Fe, whose moments differed too: by 0.12 eV (14%) in Ta, and by 0.23 eV in Nb, where our DFT code found no binding. In 58 tests of r²SCAN, PBEsol and RPBE on small cells, these settings gave forces within 0.5% of those at 600 eV with the default cores.", "binding_energy_eV": {"PBEsol": 0.31, "r²SCAN": 0.37, "RPBE": 0.31}, "agreement": "All find attraction. They span 0.06 eV, or 18% of their mean size.", "by_place": {"about": "PBEsol's binding at each unlike place that it relaxed, on the relaxations' mesh, plus the finer meshes' change of the best place's binding. So the other rows can be 0.1 eV off.", "columns": ["x from the core's middle (Å)", "y", "the clean site's volume (% over the crystal's)", "nearest atoms", "binding (eV)"], "rows": [[-1.5, 1.9, 13.0, "11 W at 2.73–3.32 Å", 0.31], [0.0, 4.0, 9.2, "14 W at 2.75–3.31 Å", 0.25], [-16.2, 0.2, -0.1, "14 W at 2.73–3.17 Å", 0.02, "between the dislocations"], [0.0, -2.7, -5.1, "14 W at 2.61–3.13 Å", -0.15], [1.2, -0.4, -2.9, "10 W at 2.49–3.07 Å", -0.31]]}, "structures_in_PBEsol": {"about": "Of the main states. Atoms are given in Å from the guest, with z along the line, and at the core y normal to {110}. The crystal's nearest neighbours are 2.73 Å apart. A Löwdin charge depends on its basis, and suits only a comparison of the two places.", "clean_core": {"atoms_unlike_the_crystal's_by_common_neighbour_analysis_in_2.73_ang_of_line": {"other": 4}}, "at_the_core": {"ang_from_the_core's_middle": 2.4, "side": "away from the extra half-plane (stretched)", "clean_site's_Voronoi_volume_percent_over_the_crystal's": 13.0, "nearest_atoms": "11 W at 2.73–3.32 Å", "ang_off_its_site": 0.07, "host_atoms_that_moved_over_0.3_bonds": 0, "Lowdin_charge_e": 0.12, "moment_added_to_the_cell_muB": 0.0, "atoms": ["Nb 0.00 0.00 0.00", "W 0.39 -2.41 -1.21", "W -1.25 2.23 0.95", "W -0.06 0.02 2.75", "W -0.06 0.01 -2.76", "W 1.58 2.14 -0.77", "W 0.38 -2.40 1.54", "W -2.84 0.13 -0.99", "W -1.99 -2.21 0.70", "W -1.25 2.22 -1.79", "W 1.57 2.12 1.98", "W -2.82 0.13 1.75", "W 3.20 0.04 1.22", "W 3.19 0.04 -1.51", "W 2.70 -2.35 -0.31", "W -1.99 -2.20 -2.03"]}, "in_the_perfect_crystal": {"nearest_atoms": "14 W at 2.74–3.16 Å", "ang_off_its_site": 0.0, "host_atoms_that_moved_over_0.3_bonds": 0, "Lowdin_charge_e": 0.08, "moment_added_to_the_cell_muB": 0.0, "atoms": ["Nb 0.00 0.00 0.00", "W -2.59 0.00 -0.91", "W 1.29 -2.24 -0.91", "W 2.59 0.00 0.91", "W -1.29 -2.24 0.92", "W -1.29 2.24 0.91", "W 1.29 2.24 -0.92", "W 0.00 0.00 -2.75", "W 0.00 0.00 2.75", "W -1.29 -2.24 -1.83", "W 1.29 2.24 1.83", "W 2.58 0.00 -1.83", "W -2.58 0.00 1.83", "W 1.29 -2.24 1.83", "W -1.29 2.24 -1.83"]}}, "run_times": ["PBEsol relaxation of the host alone in the dipole's cell, with a search for lower electronic states, in our DFT code (609 atoms): 134 s on one H200.", "a search of a defect's sites and shapes, with the learned potential PET-MAD, 2 runs (216 to 609 atoms): 108 to 118 s each on 16 vCPUs (AMD EPYC).", "PBEsol relaxation of the defect in the dipole's cell, with a search for lower electronic states, in our DFT code, 5 runs (609 atoms): 122 to 138 s each on one H100.", "PBEsol single point of the host alone in the dipole's cell, on a finer mesh, in our DFT code (609 atoms): 82 s on one H100.", "PBEsol single point of the defect in the dipole's cell, on a finer mesh, in our DFT code, 2 runs (609 atoms): 89 to 91 s each on one H100.", "r²SCAN single point of the defect in the dipole's cell, with a search for lower electronic states, in our DFT code (609 atoms): 198 s on one H100.", "r²SCAN single point of the host alone in the dipole's cell, with a search for lower electronic states, in our DFT code (609 atoms): 190 s on one H200.", "RPBE single point of the defect in the dipole's cell, with a search for lower electronic states, in our DFT code (609 atoms): 110 s on one H100.", "RPBE single point of the host alone in the dipole's cell, with a search for lower electronic states, in our DFT code (609 atoms): 99 s on one H100.", "PBEsol relaxation of the host alone in the perfect supercell, with a search for lower electronic states, in our DFT code (216 atoms): 1,036 s on 8 vCPUs (AMD EPYC).", "PBEsol relaxation of the defect in the perfect supercell, with a search for lower electronic states, in our DFT code (216 atoms): 1,510 s on 8 vCPUs (AMD EPYC).", "PBEsol single point of the host alone in the perfect supercell, on a finer mesh, in our DFT code (216 atoms): 25 s on one H200.", "PBEsol single point of the defect in the perfect supercell, on a finer mesh, in our DFT code (216 atoms): 28 s on one H200.", "r²SCAN single point of the defect in the perfect supercell, with a search for lower electronic states, in our DFT code (216 atoms): 2,334 s on 8 vCPUs (AMD EPYC).", "r²SCAN single point of the host alone in the perfect supercell, with a search for lower electronic states, in our DFT code (216 atoms): 1,299 s on 8 vCPUs (AMD EPYC).", "RPBE single point of the defect in the perfect supercell, with a search for lower electronic states, in our DFT code (216 atoms): 1,663 s on 8 vCPUs (AMD EPYC).", "RPBE single point of the host alone in the perfect supercell, with a search for lower electronic states, in our DFT code (216 atoms): 767 s on 8 vCPUs (AMD EPYC)."]}